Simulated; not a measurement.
{"material": "P-3m1 SbTe(0001) on Cm ScAl₃N₄(010) [wurtzite (11-20)]", "family": "junctions of semiconductors and insulators", "design": {"substrate": "ScAl3N4", "film": "SbTe", "fit": 1}, "method": "Our DFT code. r²SCAN+rVV10 with PAW at 480 eV and a dipole correction, on two stoichiometric slabs that meet at one interface, in vacuum. A metal's slab is about 12 Å thick, and another's about 18 to 22 Å, or less in the densest crystals. The learned potential PET-MAD, with D3, thins the strained film, relaxes each slab's far face, and searches the placings of a few stored endings. It moves a magnetic metal, and some other magnets, only as a whole, and those thin as a usual metal does. For up to three pairs of endings, DFT then relaxes up to 6 Å on each side of the interface, with the rest of the film rigid, and the same atoms of each slab alone. The values are those of the pair with the highest work of separation less the cost of its two cuts, which is the potential's less what the bare slabs gain in DFT. Band edges are the unstrained bulk crystals' in HSE06, plus spin–orbit shifts from r²SCAN in VASP where an element is as heavy as Cu (in a magnet, only with Se, Br, Te or I). They are lined up by the atoms' potentials in each slab's middle, and followed to the interface along any field there. Where a metal's carriers enter r²SCAN's own bands, they are read just behind the relaxed atoms. The crystals were relaxed once beforehand in VASP's r²SCAN+rVV10, and PET-MAD ranked their faces.", "check_against_measurements": {"summary": "The valence offsets were compared with published measurements on 103 pairs, whatever face was measured, and the conduction offsets on 40, many of them derived from measured gaps. They were 0.91 and 0.93 eV off (root mean square). Half of the valence offsets were within 0.38 eV, but 19 missed by over 1 eV, and the worst by 3.9 eV. Sorted afterwards, those with a face that is said to be made neutral by a partly filled plane, or with a warning of a field, did no better than predicting no change, and those with a gap of over 6 eV were about 1.2 eV off. The work and the dipole are unchecked. About a fifth of the library was added after this comparison: most of its magnets, ordered alloys and semimetals, every crystal of over 24 atoms, and those with Pr, Nd or a noble gas.", "properties": {"valence offset": {"bar": "missed, with a mean error in a change of 0.92 eV, against a bar of 0.35 and 1.76 for predicting no change", "least_change_taken_as_resolved": "0.95 eV"}, "conduction offset": {"bar": "missed, with a mean error in a change of 0.70 eV, against a bar of 0.35 and 1.42 for predicting no change", "least_change_taken_as_resolved": "0.95 eV"}}}, "known_limit": "Our DFT code often warns that a k-mesh, which is shifted off Γ, lacks the crystal's symmetry. For 107 bulk crystals with that warning, the HSE06 gaps were within 0.1 eV of VASP's. Its effect on the slabs is untested.", "no_result": "The band edges of bulk SbTe couldn't be calculated, so no DFT was run on the interface. The electrons did not reach self-consistency.", "run_times": ["r²SCAN+rVV10 potentials and edges of a bulk crystal in our DFT code, 2 runs (8 to 12 atoms): 4 to 6 s each on 16 vCPUs (AMD EPYC).", "HSE06 band edges of a bulk crystal in our DFT code, 2 runs (8 to 12 atoms): 8 to 38 s each on 16 vCPUs (AMD EPYC).", "a step, with no result: 763 s on 16 vCPUs (AMD EPYC).", "structure search with the learned potential PET-MAD and D3 (276 atoms): 673 s on 16 vCPUs (AMD EPYC)."]}